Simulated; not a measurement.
{"material": "P-3m1 La₂O₃(0001) on Pm-3m TlBr(110)", "family": "junctions of semiconductors and insulators", "design": {"substrate": "TlBr", "film": "La2O3", "fit": 1}, "method": "One abrupt interface between two stoichiometric slabs in vacuum, at 0 K, with the film strained to the substrate. Indices are on the axes of each space group's standard setting. Each crystal was relaxed beforehand in r²SCAN+rVV10 in VASP. The learned potential PET-MAD ranked its faces and endings, and with D3 chose the arrangement, and but for magnetic metals and some other magnets set the film's thinning and inner displacements and each slab's far face, which DFT holds as they are. r²SCAN+rVV10 in our DFT code (PAW, 480 eV, dipole correction) relaxed up to 6 Å on each side of the interface, and the same atoms of each slab alone, for up to three pairs of endings. The values are those of the pair with the highest work of separation less the cost of its two cuts, which is the potential's less what the bare slabs gain in DFT. Band edges are those of the unstrained bulk crystals in HSE06, plus any spin–orbit shift, lined up by the atoms' potentials in each slab's middle, and followed to the interface along any field there. The spin–orbit shifts of TlBr are HSE06's own, on that build. They're how far the whole zone's edges move, against the mean potential, when the coupling is turned on. The spin–orbit shifts of La₂O₃ are from r²SCAN in VASP.", "check_against_measurements": {"summary": "The valence offsets were compared with published measurements on 103 pairs, whatever face was measured, and the conduction offsets on 40, many of them derived from measured gaps. They were 0.91 and 0.93 eV off (root mean square). Half of the valence offsets were within 0.38 eV, but 19 missed by over 1 eV, and the worst by 3.9 eV. Sorted afterwards, those with a face that is said to be made neutral by a partly filled plane, or with a warning of a field, did no better than predicting no change, and those with a gap of over 6 eV were about 1.2 eV off. The work and the dipole are unchecked. About a fifth of the library was added after this comparison: most of its magnets, ordered alloys and semimetals, every crystal of over 24 atoms, and those with Pr, Nd or a noble gas.", "properties": {"valence offset": {"bar": "missed, with a mean error in a change of 0.92 eV, against a bar of 0.35 and 1.76 for predicting no change", "least_change_taken_as_resolved": "0.95 eV"}, "conduction offset": {"bar": "missed, with a mean error in a change of 0.70 eV, against a bar of 0.35 and 1.42 for predicting no change", "least_change_taken_as_resolved": "0.95 eV"}}}, "warnings": ["Nothing tests how far the two crystals would react in time, or whether this interface could be grown. Other faces, endings or oxygen contents can give very different values."], "caution": "Some of these results are doubtful; see the notes after them.", "substrate": {"formula": "TlBr", "space_group": "Pm-3m", "lattice_lengths_A": [3.952, 3.952, 3.952], "face": "(110)", "cells_in_the_ending": 1, "outer_planes_before_relaxing": "TlBr, TlBr at 2.8 Å", "on_the_relaxed_bare_face": "each element's outermost atom lies at a depth of 0.0 Å for Br and 0.1 Å for Tl", "hse06_gap_eV": 1.81, "r2scan_rvv10_gap_without_spin_orbit_coupling_eV": 2.19, "spin_orbit_coupling_included": true, "bare_ionisation_energy_eV": 5.91, "bare_electron_affinity_eV": 4.1}, "film": {"formula": "La2O3", "space_group": "P-3m1", "lattice_lengths_A": [3.924, 3.924, 6.077], "face": "(0001)", "cells_in_the_ending": 1, "outer_planes_before_relaxing": "O, La at 0.7 Å, O at 2.1 Å", "on_the_relaxed_bare_face": "each element's outermost atom lies at a depth of 0.0 Å for O and 0.6 Å for La", "note": "The lattice lengths are the unstrained crystal's, and the bare levels the strained film's.", "hse06_gap_eV": 5.27, "r2scan_rvv10_gap_without_spin_orbit_coupling_eV": 4.18, "spin_orbit_coupling_included": true, "bare_ionisation_energy_eV": 6.41, "bare_electron_affinity_eV": 1.13}, "fit": "10 cells of La₂O₃(0001) on 6 of TlBr(110), with [1-100] along [1-11], in 132.5 Å² and 234 atoms; the film is strained by +0.7% and −1.3% in the plane and +0.6% along its normal", "values": {"valence_offset_eV": -0.77, "conduction_offset_eV": 2.7, "work_of_separation_J_per_m2": 0.51, "shortest_distance_across_A": 2.53, "interface_dipole_eV": -0.27, "alignment": "straddling (type I), with the lower conduction edge in TlBr and the higher valence edge in TlBr"}, "standard_errors": {}, "definitions": {"valence_offset_eV": "The film's valence edge less the substrate's.", "conduction_offset_eV": "The film's conduction edge less the substrate's.", "work_of_separation_J_per_m2": "The energy to part the interface into two relaxed slabs, with the film still strained.", "shortest_distance_across_A": "The shortest distance between an atom of the substrate and one of the film.", "interface_dipole_eV": "How far joining raises the film's levels against the substrate's, from where a common vacuum level puts them."}, "search": ["the learned potential PET-MAD, with D3's dispersion, relaxed 32 placings, and has a work of separation of 0.61 J/m² for this one", "TlBr ends, before relaxing and in one cell of its face, in TlBr, TlBr at 2.8 Å", "La₂O₃ ends, before relaxing and in one cell of its face, in O, La at 0.7 Å, O at 2.1 Å"], "other_endings": [], "bonding": "shortest distance across 2.53 Å (O–Tl, the film's atom first); contacts within 1.17 times their covalent radii and 0.7 Å of both atoms' shortest: La–Br 6.8 per nm² at 3.24–3.64 Å", "structure": {"cell_A": [[3.952, 5.589, 0.0], [-15.809, 11.179, 0.0], [0.0, 0.0, 50.4]], "symbols": "Tl Br Tl Br Tl Br Tl Br Tl Br Tl Br Tl Br Tl Br Tl Br Tl Br Tl Br Tl Br Tl Br Tl Br Tl Br Tl Br Tl Br Tl Br Tl Br Tl Br Tl Br Tl Br Tl Br Tl Br Tl Br Tl Br Tl Br Tl Br Tl Br Tl Br Tl Br Tl Br Tl Br Tl Br Tl Br Tl Br Tl Br Tl Br Tl Br Tl Br Tl Br Tl Br O La O La O O La O La O O La O La O O La O La O O La O La O O La O La O O La O La O O La O La O O La O La O O La O La O O La O La O O La O La O O La O La O O La O La O O La O La O O La O La O O La O La O O La O La O O La O La O O La O La O O La O La O O La O La O O La O La O O La O La O O La O La O O La O La O O La O La O O La O La O O La O La O O La O La O", "substrate_atoms": 84, "positions_from_the_learned_potential_A": [[3.94, 5.58, 7.09], [-9.9, 13.98, 7.1], [-11.86, 13.98, 9.85], [-13.84, 11.18, 9.84], [-11.86, 11.18, 12.72], [-9.88, 13.97, 12.72], [-11.86, 13.97, 15.51], [-9.88, 11.18, 15.51], [-11.86, 11.18, 18.31], [-9.88, 13.97, 18.31], [-11.89, 13.92, 21.05], [-9.92, 11.2, 21.15], [-12.21, 11.03, 23.95], [-9.97, 13.78, 24.69], [-7.92, 11.17, 7.09], [-5.95, 8.39, 7.1], [-7.91, 8.39, 9.85], [-5.94, 11.18, 9.84], [-7.9, 5.59, 12.72], [-5.93, 8.38, 12.72], [-7.9, 8.38, 15.51], [-5.93, 5.59, 15.51], [-7.9, 5.59, 18.31], [-5.93, 8.38, 18.31], [-7.93, 8.42, 20.99], [-5.87, 5.63, 21.05], [-7.48, 6.26, 24.08], [-5.49, 8.86, 24.68], [-11.87, 11.17, 7.09], [-9.9, 8.39, 7.1], [-7.91, 13.98, 9.85], [-9.89, 11.18, 9.84], [-7.9, 11.18, 12.72], [-9.88, 8.38, 12.72], [-11.86, 8.38, 15.51], [-5.93, 11.18, 15.51], [-7.9, 11.18, 18.31], [-9.88, 8.38, 18.31], [-7.86, 13.93, 21.08], [-5.86, 11.16, 21.12], [-7.7, 11.19, 23.89], [-9.69, 8.38, 23.88], [-3.97, 11.17, 7.09], [-1.99, 8.39, 7.1], [-3.96, 8.39, 9.85], [-5.94, 5.59, 9.84], [-3.95, 5.59, 12.72], [-1.98, 8.38, 12.72], [-3.95, 8.38, 15.51], [-1.98, 5.59, 15.51], [-3.95, 5.59, 18.31], [-1.98, 8.38, 18.31], [-3.93, 8.45, 21.2], [-1.92, 5.58, 21.12], [-3.91, 5.44, 23.99], [-1.92, 8.54, 23.96], [-0.02, 5.58, 7.09], [1.96, 2.8, 7.1], [-0.01, 2.8, 9.85], [1.97, 5.59, 9.84], [0.0, 0.0, 12.72], [1.98, 2.79, 12.72], [0.0, 2.79, 15.51], [-13.83, 11.18, 15.51], [0.0, 0.0, 18.31], [-13.83, 13.97, 18.31], [-0.01, 2.8, 21.15], [-13.85, 11.02, 21.19], [3.55, 5.21, 24.06], [1.81, 2.58, 23.84], [-3.97, 5.58, 7.09], [-1.99, 2.8, 7.1], [-0.01, 8.39, 9.85], [-1.99, 5.59, 9.84], [0.0, 5.59, 12.72], [-1.98, 2.79, 12.72], [-3.95, 2.79, 15.51], [1.98, 5.59, 15.51], [0.0, 5.59, 18.31], [-1.98, 2.79, 18.31], [-3.95, 2.83, 20.98], [1.98, 5.6, 21.14], [-0.16, 5.94, 24.04], [-1.93, 2.83, 24.69], [-11.54, 11.35, 43.31], [-13.79, 11.52, 42.67], [-12.84, 9.51, 41.13], [-11.51, 11.39, 39.63], [-13.76, 11.56, 38.95], [-11.5, 11.4, 37.18], [-13.76, 11.57, 36.52], [-12.83, 9.53, 35.02], [-11.5, 11.41, 33.52], [-13.75, 11.57, 32.85], [-11.48, 11.47, 31.07], [-13.79, 11.6, 30.42], [-12.67, 9.96, 28.91], [-11.55, 11.45, 27.5], [-13.72, 11.62, 26.53], [1.1, 2.4, 43.31], [-1.15, 2.58, 42.67], [-0.19, 0.57, 41.13], [1.14, 2.45, 39.63], [-1.11, 2.62, 38.95], [1.14, 2.46, 37.18], [-1.11, 2.62, 36.52], [-0.18, 0.58, 35.02], [1.15, 2.46, 33.52], [-1.11, 2.63, 32.85], [1.09, 2.49, 31.09], [-1.07, 2.62, 30.36], [-0.1, 0.22, 28.95], [1.33, 2.62, 27.09], [-0.91, 2.74, 27.82], [-11.15, 15.26, 43.31], [2.41, 4.25, 42.67], [-12.44, 13.42, 41.13], [-11.12, 15.31, 39.63], [2.44, 4.3, 38.95], [-11.11, 15.31, 37.18], [2.45, 4.3, 36.52], [-12.43, 13.44, 35.02], [-11.1, 15.32, 33.52], [2.45, 4.31, 32.85], [-11.08, 15.27, 31.09], [2.44, 4.33, 30.39], [-12.89, 13.56, 28.74], [-11.05, 15.48, 27.43], [2.6, 4.6, 26.44], [-2.06, 4.64, 43.31], [-4.31, 4.81, 42.67], [-3.35, 2.8, 41.13], [-2.03, 4.69, 39.63], [-4.27, 4.86, 38.95], [-2.02, 4.69, 37.18], [-4.27, 4.86, 36.52], [-3.34, 2.82, 35.02], [-2.01, 4.7, 33.52], [-4.27, 4.87, 32.85], [-1.97, 4.64, 31.05], [-4.26, 4.89, 30.39], [-3.71, 2.9, 28.71], [-2.01, 4.81, 27.42], [-4.25, 5.06, 26.47], [1.5, 6.32, 43.31], [-0.75, 6.49, 42.67], [0.2, 4.48, 41.13], [1.53, 6.36, 39.63], [-0.72, 6.53, 38.95], [1.54, 6.37, 37.18], [-0.71, 6.54, 36.52], [0.22, 4.5, 35.02], [1.54, 6.38, 33.52], [-0.71, 6.54, 32.85], [1.57, 6.45, 31.09], [-0.71, 6.55, 30.4], [0.5, 4.99, 28.84], [1.57, 6.47, 27.42], [-0.69, 6.49, 26.48], [-5.22, 6.88, 43.31], [-7.47, 7.05, 42.67], [-6.52, 5.04, 41.13], [-5.19, 6.92, 39.63], [-7.44, 7.09, 38.95], [-5.18, 6.93, 37.18], [-7.43, 7.1, 36.52], [-6.5, 5.05, 35.02], [-5.18, 6.93, 33.52], [-7.43, 7.1, 32.85], [-5.15, 7.01, 31.08], [-7.4, 7.1, 30.4], [-6.21, 5.45, 28.91], [-5.3, 6.97, 27.38], [-7.57, 6.9, 26.56], [-1.66, 8.55, 43.31], [-3.91, 8.72, 42.67], [-2.96, 6.71, 41.13], [-1.63, 8.6, 39.63], [-3.88, 8.77, 38.95], [-1.62, 8.6, 37.18], [-3.88, 8.77, 36.52], [-2.95, 6.73, 35.02], [-1.62, 8.61, 33.52], [-3.87, 8.78, 32.85], [-1.67, 8.63, 31.06], [-3.83, 8.76, 30.31], [-2.82, 6.41, 28.92], [-1.5, 8.68, 27.16], [-3.78, 8.86, 27.69], [-8.38, 9.11, 43.31], [-10.63, 9.28, 42.67], [-9.68, 7.27, 41.13], [-8.35, 9.16, 39.63], [-10.6, 9.33, 38.95], [-8.34, 9.16, 37.18], [-10.59, 9.33, 36.52], [-9.66, 7.29, 35.02], [-8.34, 9.17, 33.52], [-10.59, 9.34, 32.85], [-8.36, 9.11, 31.16], [-10.59, 9.38, 30.4], [-9.82, 7.23, 28.68], [-8.42, 9.19, 27.21], [-10.7, 9.5, 26.69], [-4.82, 10.79, 43.31], [-7.07, 10.96, 42.67], [-6.12, 8.95, 41.13], [-4.79, 10.83, 39.63], [-7.04, 11.0, 38.95], [-4.79, 10.84, 37.18], [-7.04, 11.01, 36.52], [-6.11, 8.97, 35.02], [-4.78, 10.85, 33.52], [-7.04, 11.01, 32.85], [-4.79, 10.8, 30.92], [-7.13, 10.94, 30.37], [-6.49, 8.95, 28.74], [-4.99, 10.87, 27.39], [-7.2, 11.14, 26.5], [-7.99, 13.02, 43.31], [-10.24, 13.2, 42.67], [-9.28, 11.19, 41.13], [-7.95, 13.07, 39.63], [-10.2, 13.24, 38.95], [-7.95, 13.08, 37.18], [-10.2, 13.24, 36.52], [-9.27, 11.2, 35.02], [-7.94, 13.08, 33.52], [-10.2, 13.25, 32.85], [-7.97, 13.07, 31.01], [-10.18, 13.27, 30.39], [-9.17, 10.78, 28.93], [-7.9, 13.21, 27.3], [-10.14, 13.32, 27.92]], "relaxed_positions_A": [[3.94, 5.58, 7.09], [-9.9, 13.98, 7.1], [-11.86, 13.98, 9.85], [-13.84, 11.18, 9.84], [-11.86, 11.18, 12.72], [-9.88, 13.97, 12.72], [-11.86, 13.97, 15.51], [-9.88, 11.18, 15.51], [-11.86, 11.18, 18.31], [-9.88, 13.97, 18.31], [-11.89, 13.88, 21.08], [-9.92, 11.2, 21.09], [-12.32, 11.01, 24.04], [-10.0, 13.8, 24.55], [-7.92, 11.17, 7.09], [-5.95, 8.39, 7.1], [-7.91, 8.39, 9.85], [-5.94, 11.18, 9.84], [-7.9, 5.59, 12.72], [-5.93, 8.38, 12.72], [-7.9, 8.38, 15.51], [-5.93, 5.59, 15.51], [-7.9, 5.59, 18.31], [-5.93, 8.38, 18.31], [-7.92, 8.44, 21.0], [-5.89, 5.63, 21.01], [-7.48, 6.29, 24.06], [-5.54, 8.83, 24.5], [-11.87, 11.17, 7.09], [-9.9, 8.39, 7.1], [-7.91, 13.98, 9.85], [-9.89, 11.18, 9.84], [-7.9, 11.18, 12.72], [-9.88, 8.38, 12.72], [-11.86, 8.38, 15.51], [-5.93, 11.18, 15.51], [-7.9, 11.18, 18.31], [-9.88, 8.38, 18.31], [-7.87, 13.95, 21.11], [-5.87, 11.19, 21.05], [-7.68, 11.21, 23.88], [-9.69, 8.4, 23.85], [-3.97, 11.17, 7.09], [-1.99, 8.39, 7.1], [-3.96, 8.39, 9.85], [-5.94, 5.59, 9.84], [-3.95, 5.59, 12.72], [-1.98, 8.38, 12.72], [-3.95, 8.38, 15.51], [-1.98, 5.59, 15.51], [-3.95, 5.59, 18.31], [-1.98, 8.38, 18.31], [-3.95, 8.47, 21.23], [-1.94, 5.6, 21.07], [-3.95, 5.41, 23.94], [-1.96, 8.51, 23.93], [-0.02, 5.58, 7.09], [1.96, 2.8, 7.1], [-0.01, 2.8, 9.85], [1.97, 5.59, 9.84], [0.0, 0.0, 12.72], [1.98, 2.79, 12.72], [0.0, 2.79, 15.51], [-13.83, 11.18, 15.51], [0.0, 0.0, 18.31], [-13.83, 13.97, 18.31], [-0.04, 2.82, 21.16], [-13.86, 11.03, 21.14], [3.51, 5.19, 24.01], [1.77, 2.58, 23.8], [-3.97, 5.58, 7.09], [-1.99, 2.8, 7.1], [-0.01, 8.39, 9.85], [-1.99, 5.59, 9.84], [0.0, 5.59, 12.72], [-1.98, 2.79, 12.72], [-3.95, 2.79, 15.51], [1.98, 5.59, 15.51], [0.0, 5.59, 18.31], [-1.98, 2.79, 18.31], [-3.96, 2.81, 21.01], [1.97, 5.6, 21.09], [-0.17, 5.95, 24.05], [-1.98, 2.85, 24.53], [-11.55, 11.35, 43.25], [-13.8, 11.53, 42.62], [-12.84, 9.52, 41.08], [-11.51, 11.4, 39.57], [-13.76, 11.57, 38.9], [-11.51, 11.4, 37.13], [-13.76, 11.57, 36.47], [-12.83, 9.53, 34.97], [-11.5, 11.41, 33.46], [-13.76, 11.58, 32.8], [-11.48, 11.48, 30.98], [-13.79, 11.6, 30.37], [-12.7, 9.89, 28.87], [-11.54, 11.45, 27.5], [-13.69, 11.61, 26.48], [1.1, 2.41, 43.25], [-1.15, 2.58, 42.62], [-0.2, 0.57, 41.08], [1.13, 2.46, 39.57], [-1.12, 2.63, 38.9], [1.14, 2.46, 37.13], [-1.11, 2.63, 36.47], [-0.18, 0.59, 34.97], [1.14, 2.47, 33.46], [-1.11, 2.64, 32.8], [1.09, 2.49, 31.03], [-1.07, 2.63, 30.29], [-0.12, 0.27, 28.88], [1.32, 2.61, 27.05], [-0.92, 2.73, 27.66], [-11.15, 15.27, 43.25], [2.41, 4.26, 42.62], [-12.45, 13.43, 41.08], [-11.12, 15.31, 39.57], [2.44, 4.3, 38.9], [-11.11, 15.32, 37.13], [2.44, 4.31, 36.47], [-12.43, 13.44, 34.97], [-11.11, 15.32, 33.46], [2.45, 4.31, 32.8], [-11.09, 15.28, 31.02], [2.43, 4.34, 30.34], [-12.85, 13.57, 28.69], [-11.06, 15.47, 27.38], [2.58, 4.59, 26.39], [-2.06, 4.65, 43.25], [-4.31, 4.82, 42.62], [-3.36, 2.81, 41.08], [-2.03, 4.69, 39.57], [-4.28, 4.86, 38.9], [-2.02, 4.7, 37.13], [-4.27, 4.87, 36.47], [-3.34, 2.82, 34.97], [-2.02, 4.71, 33.46], [-4.27, 4.87, 32.8], [-1.97, 4.65, 30.97], [-4.27, 4.89, 30.34], [-3.65, 2.91, 28.67], [-2.01, 4.8, 27.38], [-4.24, 5.05, 26.42], [1.5, 6.32, 43.25], [-0.75, 6.5, 42.62], [0.2, 4.49, 41.08], [1.53, 6.37, 39.57], [-0.72, 6.54, 38.9], [1.53, 6.37, 37.13], [-0.72, 6.54, 36.47], [0.21, 4.5, 34.97], [1.54, 6.38, 33.46], [-0.72, 6.55, 32.8], [1.57, 6.46, 31.01], [-0.71, 6.56, 30.35], [0.45, 4.93, 28.79], [1.57, 6.47, 27.39], [-0.69, 6.51, 26.45], [-5.22, 6.88, 43.25], [-7.47, 7.05, 42.62], [-6.52, 5.04, 41.08], [-5.19, 6.93, 39.57], [-7.44, 7.1, 38.9], [-5.18, 6.93, 37.13], [-7.44, 7.1, 36.47], [-6.51, 5.06, 34.97], [-5.18, 6.94, 33.46], [-7.43, 7.11, 32.8], [-5.16, 7.02, 31.0], [-7.41, 7.11, 30.34], [-6.25, 5.38, 28.83], [-5.27, 6.97, 27.34], [-7.55, 6.93, 26.52], [-1.67, 8.56, 43.25], [-3.92, 8.73, 42.62], [-2.96, 6.72, 41.08], [-1.63, 8.6, 39.57], [-3.88, 8.77, 38.9], [-1.63, 8.61, 37.13], [-3.88, 8.78, 36.47], [-2.95, 6.74, 34.97], [-1.62, 8.62, 33.46], [-3.88, 8.78, 32.8], [-1.66, 8.63, 31.0], [-3.83, 8.77, 30.26], [-2.85, 6.48, 28.85], [-1.52, 8.69, 27.13], [-3.8, 8.85, 27.52], [-8.38, 9.12, 43.25], [-10.64, 9.29, 42.62], [-9.68, 7.28, 41.08], [-8.35, 9.16, 39.57], [-10.6, 9.33, 38.9], [-8.35, 9.17, 37.13], [-10.6, 9.34, 36.47], [-9.67, 7.3, 34.97], [-8.34, 9.18, 33.46], [-10.6, 9.34, 32.8], [-8.36, 9.12, 31.09], [-10.58, 9.38, 30.35], [-9.77, 7.28, 28.65], [-8.42, 9.18, 27.17], [-10.7, 9.5, 26.66], [-4.83, 10.79, 43.25], [-7.08, 10.97, 42.62], [-6.12, 8.96, 41.08], [-4.8, 10.84, 39.57], [-7.04, 11.01, 38.9], [-4.79, 10.85, 37.13], [-7.04, 11.01, 36.47], [-6.11, 8.97, 34.97], [-4.78, 10.85, 33.46], [-7.04, 11.02, 32.8], [-4.79, 10.81, 30.85], [-7.12, 10.95, 30.32], [-6.46, 8.95, 28.7], [-4.96, 10.87, 27.35], [-7.18, 11.13, 26.47], [-7.99, 13.03, 43.25], [-10.24, 13.2, 42.62], [-9.29, 11.19, 41.08], [-7.96, 13.08, 39.57], [-10.21, 13.25, 38.9], [-7.95, 13.08, 37.13], [-10.2, 13.25, 36.47], [-9.27, 11.21, 34.97], [-7.95, 13.09, 33.46], [-10.2, 13.26, 32.8], [-7.96, 13.08, 30.94], [-10.17, 13.29, 30.32], [-9.18, 10.85, 28.88], [-7.9, 13.2, 27.29], [-10.15, 13.32, 27.78]], "largest_force_eV_per_A": 0.035}, "notes_on_the_results": {"warnings": ["The comparison with measurements had no search of the whole zone, and took every spin–orbit shift from r²SCAN, so it doesn't test how the edges of TlBr are found here."]}, "run_times": ["structure search with the learned potential PET-MAD and D3 (234 atoms): 465 s on 16 vCPUs (AMD EPYC).", "r²SCAN+rVV10 potentials and edges of a bulk crystal in our DFT code, 2 runs (2 to 5 atoms): 5 to 6 s each on 16 vCPUs (AMD EPYC, Intel Xeon).", "HSE06 band edges of a bulk crystal in our DFT code, 2 runs (2 to 5 atoms): 5 to 7 s each on 16 vCPUs (AMD EPYC).", "r²SCAN+rVV10 relaxation of a slab in our DFT code, 3 runs (84 to 234 atoms): 70 to 1,311 s each on 16 vCPUs (AMD EPYC).", "r²SCAN+rVV10 single point of a slab in our DFT code (234 atoms): 469 s on 60 vCPUs (AMD EPYC).", "r²SCAN+rVV10 single point of a slab in our DFT code, 2 runs (84 to 150 atoms): 66 to 191 s each on 16 vCPUs (AMD EPYC).", "HSE06 band edges of TlBr, at listed points and over the zone, in our DFT code (2 atoms): 7 s on 16 vCPUs (AMD EPYC).", "HSE06 band edges of TlBr over the zone, without and with spin–orbit coupling, each started from r²SCAN, in our DFT code (2 atoms): 58 s on 16 vCPUs (Intel Xeon).", "HSE06 band edges of La₂O₃, at listed points and over the zone, in our DFT code (5 atoms): 16 s on 16 vCPUs (Intel Xeon)."]}